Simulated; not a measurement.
{"formula": "Li4RaP2", "space_group": "R-3m", "property": "Bader charges", "method": {"name": "r²SCAN, with Bader's analysis of the density", "program": "our DFT code", "known_error": "In our tests on over 100 crystals, our DFT code's and VASP's mean charges of an element differed by 0.01 e in the median, and by about 0.3 e at most, in perchlorates, where our DFT code's match a calculation with all the electrons."}, "notes": ["A Bader charge is not an oxidation state: in a salt it's usually smaller, and in an alloy it also counts how the atoms share the space.", "Our own script averages the atoms' charges, and gives any maximum of the density on a bond between two like atoms of a non-metal or metalloid to those atoms.", "The values leave out spin–orbit coupling.", "The remaining notes are on the crystal's structure and ground state.", "Nearly all the compounds of Ra from which the hull is built are copies of like elements' compounds, so a missing competing phase is likelier than usual."], "structure": {"cell": {"a": 4.391, "c": 25.132}, "sites": [["Li", "6c", 0, 0, 0.1389], ["Li", "6c", 0, 0, 0.4367], ["Ra", "3a", 0, 0, 0], ["P", "6c", 0, 0, 0.2399]], "relaxed_in": "r²SCAN", "starting_structure": "a guess, made by putting other elements into another crystal's structure, with its cell estimated from like compounds, by learned potentials and a fit to DFT's volumes"}, "values": {"mean_charges_e": {"Li": 0.86, "Ra": 1.32, "P": -2.38}, "mean_basin_volumes_Å3": {"Li": 3.9, "Ra": 32.9, "P": 45.8}}, "ground_state": {"method": "r²SCAN", "program": "our DFT code", "energy_above_hull_meV_per_atom": 0, "magnetic_order": "none"}, "notes_on_the_results": {"notes": ["The remaining notes are on the crystal's structure and ground state.", "At its size, the gap in r²SCAN is typically 20 to 40% too narrow, by our tests, and can be under half the real one."]}, "run_times": {"this_property": ["Our DFT code, r²SCAN single point with Bader charges (7 atoms, 338 k-points): 8 s on 4 vCPUs (Intel Xeon)."]}}